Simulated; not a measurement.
{"material": "Pm-3m NdZn(100) on Pnma YScO₃(100)", "family": "metals on semiconductors and insulators", "design": {"substrate": "YScO3", "film": "NdZn", "fit": 1}, "method": "One abrupt interface between two stoichiometric slabs in vacuum, at 0 K, with the film strained to the substrate. Indices are on the axes of each space group's standard setting. Each crystal was relaxed beforehand in r²SCAN+rVV10 in VASP. The learned potential PET-MAD ranked its faces and endings, and with D3 chose the arrangement, and but for magnetic metals and some other magnets set the film's thinning and inner displacements and each slab's far face, which DFT holds as they are. r²SCAN+rVV10 in our DFT code (PAW, 480 eV, dipole correction) relaxed up to 6 Å on each side of the interface, and the same atoms of each slab alone, for up to three pairs of endings. The values are those of the pair with the highest work of separation less the cost of its two cuts, which is the potential's less what the bare slabs gain in DFT. Band edges are those of the unstrained bulk crystals in HSE06, plus any spin–orbit shift from r²SCAN in VASP, lined up by the atoms' potentials in each slab's middle, and followed to the interface along any field there.", "check_against_measurements": {"summary": "The barriers were compared with published measurements on 249 pairs, whatever face was measured and with a pair's two barriers related by its measured gap, and were 0.45 eV off for electrons and 0.53 for holes (root mean square), with the largest misses on wide gaps. Their differences between two substrates under one metal beat predicting none, though for electrons only narrowly without the gaps of over 5 eV, but those between two metals on one substrate didn't: they were 0.44 eV off against 0.38, though 70% of those measured at 0.2 eV or more had the right sign. The works were compared with those of 62 pairs, mostly from liquid drops on ceramics or glass and then raised by 28% (the median by which the solid metals' calculated surface energies exceed their liquids' measured surface tensions), and were 0.76 J/m² too high on average, most of all on nitrides, SiC and diamond, and their differences were worse than predicting none (1.04 against 0.54 J/m²). The dipole is unchecked. Where two metals' barriers were calculated to differ by 0.65 eV or more, the measured difference was typically a third of that, so a ranking of metals is the calculation's, and may not hold in real contacts. The 25 electron barriers that were calculated at 0.6 eV or less, with 1.5 eV or more for holes, were 0.5 eV too low on average. About a fifth of the library was added after this comparison: most of its magnets, ordered alloys and semimetals, every crystal of over 24 atoms, and those with Pr, Nd or a noble gas. Eleven electron barriers with those metals, seven of them Cr's, were then 0.77 eV off, or 0.43 without Cr on BN, which was 2.2 eV too low. Three more were stopped unfinished.", "properties": {"electron barrier": {"bar": "missed, with an error in a change of substrate of 0.63 eV, against a bar of 0.40 and 1.31 for predicting no change", "least_change_taken_as_resolved": "0.65 eV"}, "hole barrier": {"bar": "missed, with an error in a change of substrate of 0.80 eV, against a bar of 0.40 and 1.71 for predicting no change", "least_change_taken_as_resolved": "0.8 eV"}}, "failed": {"a barrier's change between two metals on one substrate": "an error of 0.44 eV, against a bar of 0.40 and 0.38 for predicting no change", "work of separation": "an error in a change of 1.04 J/m², against a bar of 0.45 and 0.54 for predicting no change"}}, "known_limit": "Against measurements of liquid metals on crystals with a gap, this method's works of separation did worse than predicting no change. They are those of ideal, clean faces, and can be many times the measured ones, above all on diamond, SiC and nitrides.", "warnings": ["The 4f electrons of Nd are held in the core, as for a trivalent atom, by pslibrary's PAW files with an added f projector that was set by agreement with VASP.", "Nothing tests how far the two crystals would react in time, or whether this interface could be grown. Other faces, endings or oxygen contents can give very different values."], "substrate": {"formula": "YScO3", "space_group": "Pnma", "lattice_lengths_A": [5.715, 7.888, 5.417], "face": "(100)", "cells_in_the_ending": 1, "outer_planes_before_relaxing": "O₂, YO at 0.8 Å, Sc₂ at 1.1 Å, YO at 1.4 Å", "on_the_relaxed_bare_face": "each element's outermost atom lies at a depth of 0.0 Å for O, 0.7 Å for Y and 0.9 Å for Sc", "hse06_gap_eV": 6.3, "r2scan_rvv10_gap_without_spin_orbit_coupling_eV": 5.03, "spin_orbit_coupling_included": true, "bare_ionisation_energy_eV": 7.09, "bare_electron_affinity_eV": 0.79}, "film": {"formula": "NdZn", "space_group": "Pm-3m", "lattice_lengths_A": [3.652, 3.652, 3.652], "face": "(100)", "cells_in_the_ending": 1, "outer_planes_before_relaxing": "Nd, Zn at 1.8 Å", "on_the_relaxed_bare_face": "each element's outermost atom lies at a depth of 0.0 Å for Nd and 1.6 Å for Zn", "note": "The lattice lengths are the unstrained crystal's, and the bare levels the strained film's.", "bare_work_function_eV": 2.9}, "fit": "6 cells of NdZn(100) on 2 of YScO₃(100), with [011] along [001], in 85.5 Å² and 188 atoms; the film is strained by +4.9% and +1.8% in the plane and −5.4% along its normal", "values": {"electron_barrier_eV": 1.56, "hole_barrier_eV": 4.74, "work_of_separation_J_per_m2": 1.49, "shortest_distance_across_A": 2.36, "interface_dipole_eV": 0.55}, "standard_errors": {}, "definitions": {"electron_barrier_eV": "The substrate's conduction edge less the Fermi level.", "hole_barrier_eV": "The Fermi level less the substrate's valence edge.", "work_of_separation_J_per_m2": "The energy to part the interface into two relaxed slabs, with the film still strained.", "shortest_distance_across_A": "The shortest distance between an atom of the substrate and one of the film.", "interface_dipole_eV": "How far joining raises the film's levels against the substrate's, from where a common vacuum level puts them."}, "search": ["the learned potential PET-MAD, with D3's dispersion, relaxed 32 placings of 2 pairs of endings, and has a work of separation of 1.60 J/m² for this one", "YScO₃ ends, before relaxing and in one cell of its face, in O₂, YO at 0.8 Å, Sc₂ at 1.1 Å, YO at 1.4 Å", "NdZn ends, before relaxing and in one cell of its face, in Nd, Zn at 1.8 Å", "the potential has no spin, and was given La in place of Nd"], "other_endings": ["in the same DFT with NdZn ending in Zn, Nd at 1.8 Å, which ranks 0.13 J/m² behind: electron barrier 1.88 eV, hole barrier 4.42 eV, dipole +1.58 eV and work of separation 1.36 J/m², with a bare work function of 4.25 eV for NdZn and Zn–O nearest across (its joined cell's furthest atom, of Zn, moved 2.50 Å; less sure, for a rearranged joined cell, a slab that may have changed form and an unsettled relaxation)"], "bonding": "shortest distance across 2.36 Å (Nd–O, the film's atom first); contacts within 1.17 times their covalent radii and 0.7 Å of both atoms' shortest: Nd–O 11.7 per nm² at 2.36–3.08 Å, Nd–Sc 2.3 per nm² at 3.19–3.28 Å, Nd–Y 2.3 per nm² at 3.36–3.62 Å", "structure": {"cell_A": [[5.417, 0.0, 0.0], [0.0, 15.777, 0.0], [0.0, 0.0, 48.0]], "symbols": "O O Y O Sc Sc O Y O O O O Y O Sc Sc O Y O O O O Y O Sc Sc O Y O O O O Y O Sc Sc O Y O O O O Y O Sc Sc O Y O O O O Y O Sc Sc O Y O O O O Y O Sc Sc O Y O O O O Y O Sc Sc O Y O O O O Y O Sc Sc O Y O O O O Y O Sc Sc O Y O O O O Y O Sc Sc O Y O O O O Y O Sc Sc O Y O O O O Y O Sc Sc O Y O O O O Y O Sc Sc O Y O O Zn Nd Zn Nd Zn Nd Zn Nd Zn Nd Zn Nd Zn Nd Zn Nd Zn Nd Zn Nd Zn Nd Zn Nd Zn Nd Zn Nd Zn Nd Zn Nd Zn Nd Zn Nd Zn Nd Zn Nd Zn Nd Zn Nd Zn Nd Zn Nd", "substrate_atoms": 140, "positions_from_the_learned_potential_A": [[3.43, 3.81, 7.27], [3.43, 0.14, 7.28], [2.8, 5.92, 7.95], [0.57, 1.97, 7.72], [5.25, 0.12, 8.13], [5.25, 3.83, 8.13], [4.91, 5.92, 8.28], [2.65, 1.98, 8.29], [1.57, 4.49, 9.23], [1.57, 7.35, 9.23], [4.4, 3.44, 9.88], [4.4, 0.51, 9.88], [0.15, 5.92, 10.55], [1.99, 1.97, 10.55], [2.67, 0.02, 10.92], [2.67, 3.92, 10.92], [3.39, 5.92, 11.16], [5.3, 1.97, 11.31], [1.04, 4.48, 12.06], [1.05, 7.35, 12.06], [3.73, 3.41, 12.67], [3.73, 0.53, 12.67], [2.61, 5.92, 13.41], [0.7, 1.97, 13.45], [0.0, 0.0, 13.77], [0.0, 3.94, 13.77], [4.71, 5.92, 14.1], [2.81, 1.97, 14.14], [1.68, 4.48, 14.88], [1.68, 7.36, 14.88], [4.39, 3.41, 15.53], [4.39, 0.53, 15.53], [0.1, 5.92, 16.27], [2.01, 1.97, 16.3], [2.71, 0.0, 16.63], [2.71, 3.94, 16.63], [3.41, 5.92, 16.96], [5.31, 1.97, 16.99], [1.03, 4.48, 17.73], [1.03, 7.36, 17.73], [3.73, 3.41, 18.39], [3.73, 0.53, 18.39], [2.61, 5.92, 19.12], [0.7, 1.97, 19.16], [0.0, 0.0, 19.49], [0.0, 3.94, 19.49], [4.71, 5.92, 19.81], [2.81, 1.97, 19.85], [1.68, 4.48, 20.59], [1.68, 7.36, 20.59], [4.37, 3.4, 21.24], [4.37, 0.52, 21.25], [0.12, 5.95, 21.92], [2.01, 1.97, 22.06], [2.7, 15.75, 22.31], [2.7, 3.95, 22.27], [3.43, 5.9, 22.62], [5.3, 1.96, 22.63], [0.98, 4.5, 23.41], [1.12, 7.3, 23.47], [3.65, 3.52, 24.1], [3.69, 0.52, 24.1], [2.58, 5.82, 24.7], [0.5, 2.04, 24.81], [5.39, 0.04, 25.16], [5.36, 4.06, 25.1], [4.56, 5.9, 25.7], [2.58, 2.01, 25.36], [1.69, 4.27, 26.15], [1.93, 7.51, 26.16], [3.43, 11.7, 7.27], [3.43, 8.03, 7.28], [2.8, 13.81, 7.95], [0.57, 9.86, 7.72], [5.25, 8.0, 8.13], [5.25, 11.72, 8.13], [4.91, 13.81, 8.28], [2.65, 9.86, 8.29], [1.57, 12.38, 9.23], [1.57, 15.23, 9.23], [4.4, 11.32, 9.88], [4.4, 8.39, 9.88], [0.15, 13.81, 10.55], [1.99, 9.86, 10.55], [2.67, 7.91, 10.92], [2.67, 11.81, 10.92], [3.39, 13.81, 11.16], [5.3, 9.86, 11.31], [1.04, 12.37, 12.06], [1.05, 15.24, 12.06], [3.73, 11.3, 12.67], [3.73, 8.42, 12.67], [2.61, 13.8, 13.41], [0.7, 9.86, 13.45], [0.0, 7.89, 13.77], [0.0, 11.83, 13.77], [4.71, 13.8, 14.1], [2.81, 9.86, 14.14], [1.68, 12.36, 14.88], [1.68, 15.24, 14.88], [4.39, 11.3, 15.53], [4.39, 8.42, 15.53], [0.1, 13.8, 16.27], [2.01, 9.86, 16.3], [2.71, 7.89, 16.63], [2.71, 11.83, 16.63], [3.41, 13.8, 16.96], [5.31, 9.86, 16.99], [1.03, 12.36, 17.73], [1.03, 15.24, 17.73], [3.73, 11.3, 18.39], [3.73, 8.42, 18.39], [2.61, 13.8, 19.12], [0.7, 9.86, 19.16], [0.0, 7.89, 19.49], [0.0, 11.83, 19.49], [4.71, 13.8, 19.81], [2.81, 9.86, 19.85], [1.68, 12.36, 20.59], [1.68, 15.24, 20.59], [4.41, 11.33, 21.31], [4.42, 8.44, 21.26], [0.1, 13.76, 21.97], [2.04, 9.85, 22.12], [2.75, 7.87, 22.29], [2.73, 11.85, 22.39], [3.42, 13.81, 22.73], [5.32, 9.89, 22.77], [1.04, 12.35, 23.53], [1.0, 15.26, 23.45], [3.83, 11.26, 24.15], [3.91, 8.34, 24.01], [2.64, 13.97, 24.9], [0.64, 9.83, 25.17], [0.08, 7.71, 25.21], [0.07, 11.91, 25.31], [4.73, 13.87, 25.7], [2.84, 9.64, 25.38], [1.76, 12.55, 26.36], [1.75, 15.6, 26.22], [0.64, 6.44, 40.73], [3.34, 6.44, 39.1], [0.64, 6.45, 37.25], [3.34, 6.45, 35.41], [0.63, 6.45, 33.68], [3.32, 6.44, 31.78], [0.59, 6.56, 29.83], [3.4, 6.67, 27.92], [0.64, 11.7, 40.73], [3.34, 11.7, 39.1], [0.64, 11.71, 37.25], [3.34, 11.71, 35.41], [0.63, 11.71, 33.68], [3.28, 11.65, 32.0], [0.3, 11.74, 29.98], [2.95, 11.79, 28.34], [3.35, 9.07, 40.73], [0.63, 9.07, 39.1], [3.35, 9.08, 37.25], [0.63, 9.08, 35.41], [3.34, 9.08, 33.68], [0.64, 9.08, 31.79], [3.37, 9.08, 29.93], [0.49, 9.28, 28.03], [0.64, 1.18, 40.73], [3.34, 1.18, 39.1], [0.64, 1.19, 37.25], [3.34, 1.19, 35.41], [0.63, 1.19, 33.68], [3.31, 1.25, 31.84], [0.57, 1.16, 30.09], [3.3, 0.94, 28.64], [3.35, 14.33, 40.73], [0.63, 14.33, 39.1], [3.35, 14.34, 37.25], [0.63, 14.34, 35.41], [3.34, 14.34, 33.68], [0.66, 14.33, 31.8], [3.43, 14.17, 30.09], [0.54, 14.19, 27.94], [3.35, 3.81, 40.73], [0.63, 3.81, 39.1], [3.35, 3.82, 37.25], [0.63, 3.82, 35.41], [3.34, 3.82, 33.68], [0.7, 3.85, 31.85], [3.68, 3.89, 29.91], [1.07, 3.83, 28.4]], "relaxed_positions_A": [[3.43, 3.81, 7.27], [3.43, 0.14, 7.28], [2.8, 5.92, 7.95], [0.57, 1.97, 7.72], [5.25, 0.12, 8.13], [5.25, 3.83, 8.13], [4.91, 5.92, 8.28], [2.65, 1.98, 8.29], [1.57, 4.49, 9.23], [1.57, 7.35, 9.23], [4.4, 3.44, 9.88], [4.4, 0.51, 9.88], [0.15, 5.92, 10.55], [1.99, 1.97, 10.55], [2.67, 0.02, 10.92], [2.67, 3.92, 10.92], [3.39, 5.92, 11.16], [5.3, 1.97, 11.31], [1.04, 4.48, 12.06], [1.05, 7.35, 12.06], [3.73, 3.41, 12.67], [3.73, 0.53, 12.67], [2.61, 5.92, 13.41], [0.7, 1.97, 13.45], [0.0, 0.0, 13.77], [0.0, 3.94, 13.77], [4.71, 5.92, 14.1], [2.81, 1.97, 14.14], [1.68, 4.48, 14.88], [1.68, 7.36, 14.88], [4.39, 3.41, 15.53], [4.39, 0.53, 15.53], [0.1, 5.92, 16.27], [2.01, 1.97, 16.3], [2.71, 0.0, 16.63], [2.71, 3.94, 16.63], [3.41, 5.92, 16.96], [5.31, 1.97, 16.99], [1.03, 4.48, 17.73], [1.03, 7.36, 17.73], [3.73, 3.41, 18.39], [3.73, 0.53, 18.39], [2.61, 5.92, 19.12], [0.7, 1.97, 19.16], [0.0, 0.0, 19.49], [0.0, 3.94, 19.49], [4.71, 5.92, 19.81], [2.81, 1.97, 19.85], [1.68, 4.48, 20.59], [1.68, 7.36, 20.59], [4.36, 3.39, 21.2], [4.35, 0.53, 21.21], [0.12, 5.96, 21.94], [2.0, 1.97, 22.03], [2.69, 15.75, 22.33], [2.7, 3.94, 22.29], [3.43, 5.9, 22.61], [5.29, 1.95, 22.64], [0.98, 4.5, 23.4], [1.11, 7.32, 23.46], [3.66, 3.49, 24.08], [3.72, 0.53, 24.08], [2.58, 5.79, 24.71], [0.55, 2.03, 24.75], [5.44, 0.08, 25.19], [5.36, 4.02, 25.13], [4.58, 5.9, 25.64], [2.61, 2.02, 25.4], [1.69, 4.24, 26.13], [1.96, 7.48, 26.12], [3.43, 11.7, 7.27], [3.43, 8.03, 7.28], [2.8, 13.81, 7.95], [0.57, 9.86, 7.72], [5.25, 8.0, 8.13], [5.25, 11.72, 8.13], [4.91, 13.81, 8.28], [2.65, 9.86, 8.29], [1.57, 12.38, 9.23], [1.57, 15.23, 9.23], [4.4, 11.32, 9.88], [4.4, 8.39, 9.88], [0.15, 13.81, 10.55], [1.99, 9.86, 10.55], [2.67, 7.91, 10.92], [2.67, 11.81, 10.92], [3.39, 13.81, 11.16], [5.3, 9.86, 11.31], [1.04, 12.37, 12.06], [1.05, 15.24, 12.06], [3.73, 11.3, 12.67], [3.73, 8.42, 12.67], [2.61, 13.8, 13.41], [0.7, 9.86, 13.45], [0.0, 7.89, 13.77], [0.0, 11.83, 13.77], [4.71, 13.8, 14.1], [2.81, 9.86, 14.14], [1.68, 12.36, 14.88], [1.68, 15.24, 14.88], [4.39, 11.3, 15.53], [4.39, 8.42, 15.53], [0.1, 13.8, 16.27], [2.01, 9.86, 16.3], [2.71, 7.89, 16.63], [2.71, 11.83, 16.63], [3.41, 13.8, 16.96], [5.31, 9.86, 16.99], [1.03, 12.36, 17.73], [1.03, 15.24, 17.73], [3.73, 11.3, 18.39], [3.73, 8.42, 18.39], [2.61, 13.8, 19.12], [0.7, 9.86, 19.16], [0.0, 7.89, 19.49], [0.0, 11.83, 19.49], [4.71, 13.8, 19.81], [2.81, 9.86, 19.85], [1.68, 12.36, 20.59], [1.68, 15.24, 20.59], [4.4, 11.32, 21.27], [4.42, 8.44, 21.24], [0.11, 13.74, 22.0], [2.04, 9.85, 22.1], [2.76, 7.89, 22.32], [2.74, 11.83, 22.42], [3.41, 13.8, 22.72], [5.32, 9.92, 22.82], [1.0, 12.26, 23.47], [1.0, 15.25, 23.42], [3.83, 11.26, 24.15], [3.93, 8.38, 24.01], [2.73, 13.99, 24.94], [0.65, 9.83, 25.21], [0.11, 7.71, 25.24], [0.13, 11.93, 25.35], [4.82, 13.88, 25.64], [2.86, 9.66, 25.43], [1.86, 12.52, 26.33], [1.81, 15.62, 26.19], [0.62, 6.47, 40.48], [3.33, 6.47, 38.85], [0.62, 6.47, 37.0], [3.32, 6.47, 35.16], [0.62, 6.47, 33.44], [3.31, 6.5, 31.59], [0.61, 6.54, 29.83], [3.35, 6.63, 27.88], [0.62, 11.72, 40.48], [3.33, 11.72, 38.85], [0.62, 11.73, 37.0], [3.32, 11.73, 35.16], [0.62, 11.73, 33.44], [3.3, 11.63, 31.76], [0.42, 11.76, 29.97], [3.02, 11.88, 28.3], [3.33, 9.1, 40.48], [0.62, 9.1, 38.85], [3.33, 9.1, 37.0], [0.62, 9.1, 35.16], [3.32, 9.1, 33.44], [0.59, 9.11, 31.64], [3.25, 9.1, 29.84], [0.43, 9.29, 28.09], [0.62, 1.21, 40.48], [3.33, 1.21, 38.85], [0.62, 1.21, 37.0], [3.32, 1.21, 35.16], [0.62, 1.21, 33.44], [3.34, 1.29, 31.74], [0.69, 1.17, 29.98], [3.45, 1.01, 28.5], [3.33, 14.35, 40.48], [0.62, 14.35, 38.85], [3.33, 14.36, 37.0], [0.62, 14.36, 35.16], [3.32, 14.36, 33.44], [0.62, 14.35, 31.65], [3.33, 14.29, 30.04], [0.59, 14.33, 27.93], [3.33, 3.84, 40.48], [0.62, 3.84, 38.85], [3.33, 3.84, 37.0], [0.62, 3.84, 35.16], [3.32, 3.84, 33.44], [0.66, 3.86, 31.71], [3.57, 3.88, 29.86], [0.95, 3.83, 28.33]], "largest_force_eV_per_A": 0.073}, "run_times": ["structure search with the learned potential PET-MAD and D3 (188 atoms): 520 s on 16 vCPUs (AMD EPYC).", "r²SCAN+rVV10 potentials and edges of a bulk crystal in our DFT code (20 atoms): 13 s on 16 vCPUs (AMD EPYC).", "HSE06 band edges of a bulk crystal in our DFT code (20 atoms): 14 s on 60 vCPUs (AMD EPYC).", "r²SCAN+rVV10 relaxation of a slab in our DFT code, 2 runs (140 to 188 atoms): 218 to 1,644 s each on 16 vCPUs (AMD EPYC, Intel Xeon).", "r²SCAN+rVV10 single point of a slab in our DFT code, 2 runs (140 to 188 atoms): 109 to 726 s each on 16 vCPUs (AMD EPYC, Intel Xeon).", "r²SCAN+rVV10 relaxation of a slab in our DFT code, 4 runs (48 to 188 atoms): 522 to 11,420 s each on 16 vCPUs (Intel Xeon).", "r²SCAN+rVV10 single point of a slab in our DFT code, 3 runs (48 to 188 atoms): 257 to 4,654 s each on 16 vCPUs (Intel Xeon).", "r²SCAN+rVV10 relaxation of a slab in our DFT code (188 atoms): 11,684 s on 16 vCPUs (Intel Xeon)."]}